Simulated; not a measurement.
{"series": "Defects on a site of Al in α-Al2O3, at the charge -2", "what_changes": "the guest", "about": "These values are gathered from the members' own records, and the series may have further members that aren't given here. A pair of members is compared in the methods that have both. The methods disagree on it if two put it in opposite orders, each by more than any stated margin, and it's otherwise too close to tell if one is within that margin. Signs are counted likewise. A percentage is null where the mean size is within the margin. Agreement between methods doesn't show that they're right.", "quantities": [{"quantity": "the relaxation volume with the Fermi level tied to the valence band's edge, in Å³", "methods_and_checks": ["Plane-wave PAW DFT, from supercells' stresses, with each method on its own lattice. Against measurements, and as a share of their mean size, HSE06 missed the volumes of 12 dopants in Si, Ge, GaAs and diamond by 20% on average, the pressure shifts of 16 levels in Si, Ge, GaAs and InP by 19%, and the traceless dipoles of 6 defects in Si and diamond by 26%, with every clear sign right. Most of those levels' shifts are largely the band's own. No other host was checked, and so no oxide or nitride."], "members": [{"member": "Ag on a site of Al", "HSE06": 15.2, "DD-r²SCAN": 14.9, "r²SCAN": 15.0}, {"member": "Au on a site of Al", "HSE06": 16.6, "DD-r²SCAN": 16.4, "r²SCAN": 16.7}, {"member": "Cu on a site of Al", "HSE06": 9.5, "DD-r²SCAN": 9.2, "r²SCAN": 9.2}, {"member": "Li on a site of Al", "HSE06": 4.4, "DD-r²SCAN": 4.3, "r²SCAN": 4.2, "HSEsol": 4.0}, {"member": "Na on a site of Al", "HSE06": 9.9, "DD-r²SCAN": 9.5, "r²SCAN": 9.6, "HSEsol": 9.4}, {"member": "a vacancy of Al", "HSE06": 5.3, "DD-r²SCAN": 5.1, "HSEsol": 4.7}], "agreement": {"margin": 0.7, "all methods": {"on_each_member's_sign": {"agree": 6, "disagree": 0}, "on_each_pair's_order": {"agree": 13, "disagree": 0, "too_close_to_tell": 2}}, "DD-r²SCAN against HSE06": {"on_each_member's_sign": {"agree": 6, "disagree": 0}, "on_each_pair's_order": {"agree": 14, "disagree": 0, "too_close_to_tell": 1}, "mean_difference": -0.25, "mean_absolute_difference_as_percent_of_the_mean_size": 2.5, "mean_absolute_difference_in_changes_between_members_as_percent_of_their_mean_size": 2.1}, "r²SCAN against HSE06": {"on_each_member's_sign": {"agree": 5, "disagree": 0}, "on_each_pair's_order": {"agree": 9, "disagree": 0, "too_close_to_tell": 1}, "mean_difference": -0.18, "mean_absolute_difference_as_percent_of_the_mean_size": 2.0, "mean_absolute_difference_in_changes_between_members_as_percent_of_their_mean_size": 3.0}, "HSEsol against HSE06": {"on_each_member's_sign": {"agree": 3, "disagree": 0}, "on_each_pair's_order": {"agree": 2, "disagree": 0, "too_close_to_tell": 1}, "mean_difference": -0.5, "mean_absolute_difference_as_percent_of_the_mean_size": 7.7, "mean_absolute_difference_in_changes_between_members_as_percent_of_their_mean_size": 3.6}}}]}